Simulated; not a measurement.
{"formula": "Cs4InSbBr12", "space_group": "P4/mmm", "property": "effective masses", "method": {"name": "r²SCAN+rVV10 without spin–orbit coupling or phonons, as the bare bands' conductivity masses, averaged over each edge's carriers at 300 K", "program": "The DFT code and BoltzTraP2 26.3.1"}, "notes": ["A carrier's mass is the harmonic mean over directions.", "The distance to the next band is the least at one k-point, among the states within 0.1 eV of the edge.", "A density-of-states mass gives the effective density of states at 300 K, and can lie under the conductivity mass where a band isn't parabolic.", "Spin–orbit coupling on its heavy atoms can change the masses markedly.", "Values are capped at 50 mₑ. A heavier mass is only rough, and the interpolation's noise can make it far too light.", "The calculated cell is nearly 4 copies of a smaller one. That folds the bands, so the next band can be the same one, brought from another wavevector."], "caution": "Some of these results are doubtful; see the notes after them.", "structure": {"cell": {"a": 7.667, "c": 10.587}, "sites": [["Cs", "4i", 0, 0.5, 0.2335], ["In", "1a", 0, 0, 0], ["Sb", "1d", 0.5, 0.5, 0.5], ["Br", "2g", 0, 0, 0.2574], ["Br", "2h", 0.5, 0.5, 0.2565], ["Br", "4j", 0.2473, 0.2473, 0], ["Br", "4k", 0.2612, 0.2612, 0.5]], "relaxed_in": "r²SCAN+rVV10", "starting_structure": "a guess, made by putting other elements into another crystal's structure, and relaxing or resizing it with learned potentials"}, "values": {"electron_mass_mₑ": 0.56, "electron_masses_by_direction_mₑ": {"in the ab plane": 0.54, "along c": 0.6}, "electron_density_of_states_mass_mₑ": 0.49, "effective_density_of_conduction_states_at_300_K_per_cm3": 8.5e+18, "distance_to_the_next_conduction_band_eV": 2.93, "hole_mass_mₑ": 1.7, "hole_masses_by_direction_mₑ": {"in the ab plane": 1.1, "along c": "over 50"}, "hole_density_of_states_mass_mₑ": 2.6, "effective_density_of_valence_states_at_300_K_per_cm3": 1.1e+20, "distance_to_the_next_valence_band_eV": 0.1}, "ground_state": {"method": "r²SCAN+rVV10", "program": "dft", "energy_above_hull_meV_per_atom": 0, "magnetic_order": "none"}, "notes_on_the_results": {"notes": ["Holes: 1.13 mₑ in the ab plane and over 720 along c, with a harmonic mean of 1.69. Their density-of-states mass, with all bands and valleys, is 2.63 mₑ. At the edge's own wavevector, the next band lies 0.20 eV lower. Among the states within 0.1 eV of the edge, that vertical distance falls to about 0.10 eV.", "The gap of these bands, 0.34 eV, is well under HSE06's with spin–orbit coupling, 0.93, so their edges may be other states than the real ones, or have other shapes.", "The remaining notes are on the crystal's structure and ground state.", "In r²SCAN+rVV10, a gap as narrow as this crystal's is often half the real one, or less."], "on_the_method": {"known_error": "These bands' gap is far from HSE06's, which our tests don't cover, and a light band's mass can then be off by a factor of two or more."}}, "run_times": {"this_property": ["r²SCAN+rVV10 single point with band energies, 5 runs (18 atoms, 36 k-points): from 13 s (bands at 18 k-points) to 66 s (bands at 320 k-points) on 16 vCPUs (Intel Xeon), summing to 2.8 min.", "r²SCAN+rVV10 single point with band energies, 2 runs (18 atoms, 36 k-points): 12 s (bands at 3 k-points) and 22 s (bands at 1 k-point) on 4 vCPUs (Intel Xeon).", "BoltzTraP2, band interpolation and Boltzmann transport (18 atoms, 7 bands, 300 irreducible k-points): 7 s on 4 vCPUs (AMD EPYC).", "Together these used 47 vCPU-minutes."]}}